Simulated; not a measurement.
{"material": "amorphous Al₅₁Si₄₉ oxynitride with 34% N", "family": "silicate, aluminate and oxynitride glasses", "design": {"Al": 51, "Mg": 0, "Sr": 0, "La": 0, "Y": 0, "Sc": 0, "Ta": 0, "Ti": 0, "nitrogen": 34}, "nominal_atomic_percent": {"Al": 20.47, "Si": 19.67, "O": 39.51, "N": 20.35}, "method": "One small cell of this glass, which a learned potential quenched from the melt. r²SCAN in the DFT code relaxed the atoms without spin, in a cell whose volume the potential had set, and HSE06 was run on the result. A gap lies between a cell's highest filled and lowest empty levels at Γ, so tail and defect states count. The formation energy is from the elements' crystals and O₂ and N₂ molecules, with no correction. The quench is many orders of magnitude faster than any real melt's, and the glass has no hydrogen or pores, so a deposited film may be denser or lighter. This composition may crystallise, unmix or lose nitrogen when it is really melted.", "check_against_measurements": "None of these values has been checked against measurements.", "atoms_in_the_cell": {"Al": 17, "N": 17, "O": 32, "Si": 16}, "shows_crystalline_order": false, "formation_energy_ev_per_atom": -2.283, "r2scan_gap_ev": 3.563, "hse06_gap_ev": 4.493, "relaxation": {"converged": true, "steps": 9, "energy_change_ev": -0.13, "largest_force_left_ev_per_angstrom": 0.012}, "structure_from_the_learned_potential": {"cubic_cell_side_angstrom": 9.906, "positions_angstrom": {"Al": [[5.203, 9.794, 2.5], [0.575, 1.098, 0.632], [9.079, 6.363, 8.172], [5.536, 0.493, 5.988], [4.49, 5.332, 1.634], [4.937, 5.455, 6.788], [8.402, 2.992, 8.95], [6.208, 7.774, 8.115], [0.649, 3.892, 1.369], [8.346, 9.737, 8.519], [3.663, 9.865, 9.657], [0.969, 8.969, 3.352], [5.824, 7.956, 4.932], [5.892, 3.339, 5.259], [1.72, 6.531, 6.775], [7.912, 5.727, 5.159], [3.436, 0.455, 4.458]], "N": [[4.65, 1.44, 9.283], [3.824, 1.256, 6.099], [0.739, 8.067, 7.102], [4.152, 3.515, 1.181], [6.782, 1.854, 5.927], [5.844, 5.964, 8.323], [0.22, 0.431, 2.266], [0.238, 7.046, 9.488], [2.867, 8.123, 3.608], [5.204, 9.543, 4.329], [7.558, 1.299, 9.055], [3.104, 6.083, 7.973], [3.527, 6.695, 0.858], [2.495, 8.623, 9.099], [0.68, 5.072, 7.5], [2.941, 3.264, 8.224], [6.376, 5.741, 1.271]], "O": [[8.525, 7.504, 1.8], [4.85, 8.399, 9.008], [2.303, 1.424, 0.231], [0.995, 2.972, 2.812], [6.581, 3.456, 9.668], [9.686, 2.711, 0.271], [6.155, 8.424, 2.028], [7.851, 8.067, 8.618], [6.123, 8.707, 6.571], [3.947, 1.418, 3.011], [1.2, 7.83, 1.869], [1.818, 4.45, 0.187], [8.236, 4.946, 8.938], [9.238, 4.588, 5.211], [3.73, 9.308, 1.476], [3.947, 5.627, 3.269], [4.321, 3.876, 6.093], [7.027, 6.863, 3.943], [2.08, 6.06, 5.18], [8.745, 9.899, 6.634], [8.439, 6.978, 6.377], [9.304, 1.764, 4.665], [6.518, 4.91, 5.817], [1.666, 0.583, 4.279], [0.099, 9.834, 9.187], [6.006, 1.456, 1.616], [5.696, 3.348, 3.531], [9.676, 8.396, 4.503], [9.853, 5.379, 1.833], [4.561, 6.784, 5.492], [9.148, 2.714, 7.114], [1.662, 3.074, 5.933]], "Si": [[0.916, 8.419, 8.781], [3.17, 2.73, 6.587], [2.091, 4.72, 8.54], [6.179, 1.803, 9.826], [6.664, 5.157, 9.574], [4.894, 2.574, 2.392], [3.571, 7.285, 9.168], [2.935, 7.89, 1.895], [3.444, 2.6, 9.745], [9.885, 6.849, 1.224], [0.541, 1.572, 3.467], [3.303, 6.624, 4.331], [0.284, 3.888, 6.308], [7.008, 7.086, 2.179], [9.377, 8.374, 6.051], [8.419, 1.59, 5.993]]}}, "structure_relaxed_by_dft": {"cubic_cell_side_angstrom": 9.906, "positions_angstrom": {"Al": [[5.188, 9.799, 2.5], [0.568, 1.101, 0.636], [9.121, 6.331, 8.15], [5.534, 0.496, 5.98], [4.492, 5.321, 1.641], [4.977, 5.449, 6.753], [8.412, 2.988, 8.965], [6.198, 7.768, 8.116], [0.639, 3.923, 1.409], [8.348, 9.722, 8.539], [3.637, 9.89, 9.67], [0.981, 8.975, 3.342], [5.782, 7.961, 4.916], [5.906, 3.326, 5.236], [1.73, 6.512, 6.778], [7.929, 5.738, 5.124], [3.438, 0.542, 4.473]], "N": [[4.654, 1.436, 9.257], [3.843, 1.292, 6.107], [0.739, 8.035, 7.123], [4.186, 3.516, 1.143], [6.79, 1.839, 5.904], [5.854, 5.948, 8.295], [0.232, 0.438, 2.271], [0.224, 7.028, 9.498], [2.838, 8.037, 3.585], [5.159, 9.556, 4.331], [7.563, 1.289, 9.065], [3.073, 6.101, 8.013], [3.54, 6.685, 0.872], [2.483, 8.628, 9.152], [0.68, 5.064, 7.507], [2.93, 3.289, 8.238], [6.371, 5.752, 1.248]], "O": [[8.494, 7.534, 1.763], [4.839, 8.389, 9.005], [2.304, 1.436, 0.237], [1.0, 2.984, 2.835], [6.605, 3.448, 9.635], [9.687, 2.728, 0.297], [6.106, 8.406, 2.024], [7.833, 8.069, 8.622], [6.106, 8.697, 6.563], [3.943, 1.451, 3.005], [1.186, 7.852, 1.839], [1.797, 4.494, 0.229], [8.249, 4.947, 8.942], [9.255, 4.591, 5.2], [3.705, 9.321, 1.489], [3.98, 5.56, 3.292], [4.349, 3.879, 6.106], [7.013, 6.869, 3.926], [2.082, 6.008, 5.198], [8.734, 9.881, 6.639], [8.458, 6.967, 6.355], [9.32, 1.756, 4.666], [6.543, 4.9, 5.777], [1.678, 0.585, 4.287], [0.099, 9.826, 9.188], [5.994, 1.457, 1.608], [5.721, 3.345, 3.508], [9.699, 8.4, 4.514], [9.821, 5.403, 1.879], [4.546, 6.777, 5.495], [9.156, 2.713, 7.102], [1.685, 3.103, 5.923]], "Si": [[0.914, 8.405, 8.802], [3.183, 2.756, 6.609], [2.079, 4.741, 8.586], [6.176, 1.802, 9.824], [6.667, 5.155, 9.564], [4.899, 2.585, 2.377], [3.56, 7.293, 9.193], [2.922, 7.883, 1.879], [3.45, 2.594, 9.736], [9.871, 6.863, 1.236], [0.562, 1.571, 3.466], [3.292, 6.567, 4.319], [0.298, 3.89, 6.299], [6.99, 7.094, 2.155], [9.4, 8.371, 6.057], [8.423, 1.578, 5.984]]}}, "run_times": ["a learned potential's quench at 7 K/ps in LAMMPS, 4 melts to a run, 4 runs (399 to 401 atoms): 4,269 to 4,838 s each on 4 vCPUs (AMD EPYC).", "a learned potential's quench of 6 small cells in LAMMPS (80 atoms): 270 s on 4 vCPUs (AMD EPYC).", "r²SCAN relaxation, 6 runs (80 to 82 atoms): 17 to 44 s each on 16 vCPUs (Intel Xeon).", "r²SCAN single point, 6 runs (80 to 82 atoms): 6 to 11 s each on 16 vCPUs (AMD EPYC, Intel Xeon).", "HSE06 single point, 6 runs (80 to 82 atoms): 21 to 29 s each on 16 vCPUs (Intel Xeon)."]}